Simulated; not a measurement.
{"formula": "LaInCl4", "space_group": "Pnma", "property": "orbital make-up of the electronic states", "method": {"name": "r²SCAN+rVV10, with Löwdin's projections of the states", "program": "our DFT code", "known_error": "In our tests on 61 crystals, our DFT code and VASP agreed within 0.05 eV on a centre and 1 point on a share nine times in ten, but another choice of orbitals often changes a share by 10 to 60% of itself, and typically moves a centre by 0.1 eV, or by 0.3 for an early metal's d and 0.7 for a metal's p."}, "notes": ["Our DFT code projects the states on free atoms' orbitals, made orthogonal by Löwdin's method, and our own script averages over energy, so counts and shares are approximate.", "A shell's centre is the mean energy of the middle 80% of its filled states, over all its element's atoms, and its marks are the means around their 10% and 90% points. Its count includes its share of the bonds, so a formally empty shell has one too.", "Energies are from the valence-band top, and states are counted down to −12 eV, or −17 for La 5d, In 5s, In 5p and Cl 3p. A shell may have gaps between its marks, so its centre is a mean and needn't be a level. Weight in a distant band can pull a mark far out, and the centre too.", "The shares of the highest filled and the lowest empty state are means over any states that are degenerate with them. Those within 0.3 eV can differ, since a flatter band nearby can outweigh that state.", "The rest of the states lies in shells that aren't named, such as most elements' outer s, or in no orbital, as between the atoms. Most metals' empty p shells aren't projected on, so their neighbours' counts and shares take in part of that weight.", "The d shell of La is wide enough to take in part of the neighbours' states, so its weight in the filled states can be too high.", "The f shell of La is empty in the free atom, so its count is mixed in from other states, and its weight in the filled states depends much on the projection.", "r²SCAN puts the empty f levels of La too low, so their share of the lowest empty states can be too high.", "These states are calculated without spin–orbit coupling, which would split In 5p.", "The remaining notes are on the crystal's structure and ground state.", "The gap of a halide in r²SCAN+rVV10 is typically 25 to 35% too narrow, by our tests."], "values": {"filled_shells": {"La 5d": {"electrons_per_atom": 1.5, "centre_eV": null, "lower_mark_eV": null, "upper_mark_eV": -2.8}, "La 4f": {"electrons_per_atom": 0.2, "centre_eV": -3.0, "lower_mark_eV": -4.2, "upper_mark_eV": -1.2}, "In 5s": {"electrons_per_atom": 1.9, "centre_eV": -2.07, "lower_mark_eV": -5.0, "upper_mark_eV": -0.4}, "In 5p": {"electrons_per_atom": 0.7, "centre_eV": null, "lower_mark_eV": null, "upper_mark_eV": -2.1}, "Cl 3p": {"electrons_per_atom": 5.4, "centre_eV": -3.27, "lower_mark_eV": -4.7, "upper_mark_eV": -2.1}}, "shares_within_0.3_eV_of_the_valence_band_top_percent": {"In 5s": 55, "Cl 3p": 39, "In 5p": 2, "La 4f": 1, "La 5d": 1, "the rest": 2}, "shares_within_0.3_eV_of_the_conduction_band_bottom_percent": {"La 4f": 95, "La 5d": 2, "Cl 3p": 1, "In 5p": 1, "the rest": 1}, "shares_of_the_highest_filled_state_percent": {"In 5s": 55, "Cl 3p": 41, "La 4f": 2, "In 5p": 1, "the rest": 1}, "shares_of_the_lowest_empty_state_percent": {"La 4f": 89, "La 5d": 5, "In 5p": 4, "Cl 3p": 1, "the rest": 2}}, "structure": {"cell": {"a": 7.692, "b": 4.335, "c": 19.118}, "sites": [["La", "4c", 0.2486, 0.25, 0.0603], ["In", "4c", 0.2889, 0.25, 0.7921], ["Cl", "4c", 0.3569, 0.25, 0.461], ["Cl", "4c", 0.4036, 0.25, 0.6394], ["Cl", "4c", 0.4129, 0.25, 0.1991], ["Cl", "4c", 0.4914, 0.25, 0.9363]], "relaxed_in": "r²SCAN+rVV10", "starting_structure": "a guess, made by putting other elements into another crystal's structure, and relaxing or resizing it with learned potentials"}, "ground_state": {"method": "r²SCAN+rVV10", "program": "our DFT code", "energy_above_hull_meV_per_atom": 3, "magnetic_order": "none"}, "notes_on_the_results": {"notes": ["Part of La 5d lies far down, among the s bands, which pull its lower mark down to −15.3 eV, and can pull its centre too, which comes out at −5.22 eV, so neither is given as a value.", "Part of In 5p lies far down, among the s bands, which pull its lower mark down to −15.0 eV, and can pull its centre too, which comes out at −5.23 eV, so neither is given as a value."]}, "run_times": {"this_property": ["Our DFT code, r²SCAN+rVV10 single point with density of states (24 atoms, 72 k-points, 312-point k-mesh for the density of states): 1.7 min on 16 vCPUs (Intel Xeon)."]}}